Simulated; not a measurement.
{"material": "Fm-3m YN(100) on P-3m1 TiS₂(0001)", "family": "junctions of semiconductors and insulators", "design": {"substrate": "TiS2", "film": "YN", "fit": 1}, "method": "One abrupt interface between two stoichiometric slabs in vacuum, at 0 K, with the film strained to the substrate. Indices are on the axes of each space group's standard setting. Each crystal was relaxed beforehand in r²SCAN+rVV10 in VASP. The learned potential PET-MAD ranked its faces and endings, and with D3 chose the arrangement, and but for magnetic metals and some other magnets set the film's thinning and inner displacements and each slab's far face, which DFT holds as they are. r²SCAN+rVV10 in our DFT code (PAW, 480 eV, dipole correction) relaxed up to 6 Å on each side of the interface, and the same atoms of each slab alone, for up to three pairs of endings. The values are those of the pair with the highest work of separation less the cost of its two cuts, which is the potential's less what the bare slabs gain in DFT. Band edges are those of the unstrained bulk crystals in HSE06, plus any spin–orbit shift from r²SCAN in VASP, lined up by the atoms' potentials in each slab's middle, and followed to the interface along any field there.", "check_against_measurements": {"summary": "The valence offsets were compared with published measurements on 103 pairs, whatever face was measured, and the conduction offsets on 40, many of them derived from measured gaps. They were 0.91 and 0.93 eV off (root mean square). Half of the valence offsets were within 0.38 eV, but 19 missed by over 1 eV, and the worst by 3.9 eV. Sorted afterwards, those with a face that is said to be made neutral by a partly filled plane, or with a warning of a field, did no better than predicting no change, and those with a gap of over 6 eV were about 1.2 eV off. The work and the dipole are unchecked. About a fifth of the library was added after this comparison: most of its magnets, ordered alloys and semimetals, every crystal of over 24 atoms, and those with Pr, Nd or a noble gas.", "properties": {"valence offset": {"bar": "missed, with a mean error in a change of 0.92 eV, against a bar of 0.35 and 1.76 for predicting no change", "least_change_taken_as_resolved": "0.95 eV"}, "conduction offset": {"bar": "missed, with a mean error in a change of 0.70 eV, against a bar of 0.35 and 1.42 for predicting no change", "least_change_taken_as_resolved": "0.95 eV"}}}, "known_limit": "Our DFT code often warns that a k-mesh, which is shifted off Γ, lacks the crystal's symmetry. For 107 bulk crystals with that warning, the HSE06 gaps were within 0.1 eV of VASP's. Its effect on the slabs is untested.", "warnings": ["Nothing tests how far the two crystals would react in time, or whether this interface could be grown. Other faces, endings or oxygen contents can give very different values."], "caution": "Some of these results are doubtful; see the notes after them.", "substrate": {"formula": "TiS2", "space_group": "P-3m1", "lattice_lengths_A": [3.412, 3.412, 5.724], "face": "(0001)", "cells_in_the_ending": 1, "outer_planes_before_relaxing": "S, Ti at 1.4 Å, S at 2.8 Å", "on_the_relaxed_bare_face": "each element's outermost atom lies at a depth of 0.0 Å for S and 1.4 Å for Ti", "hse06_gap_eV": 0.61, "r2scan_rvv10_gap_without_spin_orbit_coupling_eV": 0.12, "spin_orbit_coupling_included": false, "bare_ionisation_energy_eV": 6.28, "bare_electron_affinity_eV": 5.67}, "film": {"formula": "YN", "space_group": "Fm-3m", "lattice_lengths_A": [4.887, 4.887, 4.887], "face": "(100)", "cells_in_the_ending": 1, "outer_planes_before_relaxing": "YN, YN at 2.4 Å", "on_the_relaxed_bare_face": "each element's outermost atom lies at a depth of 0.0 Å for Y and 0.0 Å for N", "note": "The lattice lengths are the unstrained crystal's, and the bare levels the strained film's.", "hse06_gap_eV": 1.06, "r2scan_rvv10_gap_without_spin_orbit_coupling_eV": 0.55, "spin_orbit_coupling_included": true, "bare_ionisation_energy_eV": 4.08, "bare_electron_affinity_eV": 3.01}, "fit": "5 cells of YN(100) on 6 of TiS₂(0001), with [011] along [11-20], in 60.5 Å² and 172 atoms; the film is strained by +2.6% and −1.2% in the plane and −0.1% along its normal", "values": {"valence_offset_eV": -0.18, "conduction_offset_eV": 0.27, "work_of_separation_J_per_m2": 0.83, "shortest_distance_across_A": 2.95, "interface_dipole_eV": -2.39, "alignment": "straddling (type I), with the lower conduction edge in TiS₂ and the higher valence edge in TiS₂"}, "standard_errors": {"valence_offset_eV": 0.2, "conduction_offset_eV": 0.2, "interface_dipole_eV": 0.2}, "definitions": {"valence_offset_eV": "The film's valence edge less the substrate's.", "conduction_offset_eV": "The film's conduction edge less the substrate's.", "work_of_separation_J_per_m2": "The energy to part the interface into two relaxed slabs, with the film still strained.", "shortest_distance_across_A": "The shortest distance between an atom of the substrate and one of the film.", "interface_dipole_eV": "How far joining raises the film's levels against the substrate's, from where a common vacuum level puts them.", "standard_errors": "Rough allowances for tied endings, a field in a slab, charge in r²SCAN's bands or a semimetal's gap on the k-mesh. They aren't statistical, and leave out the method's own error."}, "search": ["the learned potential PET-MAD, with D3's dispersion, relaxed 32 placings, and has a work of separation of 1.26 J/m² for this one", "TiS₂ ends, before relaxing and in one cell of its face, in S, Ti at 1.4 Å, S at 2.8 Å", "YN ends, before relaxing and in one cell of its face, in YN, YN at 2.4 Å"], "other_endings": [], "bonding": "shortest distance across 2.95 Å (Y–S, the film's atom first); contacts within 1.17 times their covalent radii and 0.7 Å of both atoms' shortest: Y–S 9.9 per nm² at 2.95–3.34 Å", "structure": {"cell_A": [[3.412, 0.0, 0.0], [0.0, 17.73, 0.0], [0.0, 0.0, 60.48]], "symbols": "S Ti S S Ti S S Ti S S Ti S S Ti S S Ti S S Ti S S Ti S S Ti S S Ti S S Ti S S Ti S S Ti S S Ti S S Ti S S Ti S S Ti S S Ti S S Ti S S Ti S S Ti S S Ti S S Ti S S Ti S Y N Y N Y N Y N Y N Y N Y N Y N Y N Y N Y N Y N Y N Y N Y N Y N Y N Y N Y N Y N Y N Y N Y N Y N Y N Y N Y N Y N Y N Y N Y N Y N Y N Y N Y N Y N Y N Y N Y N Y N Y N Y N Y N Y N Y N Y N Y N Y N Y N Y N", "substrate_atoms": 72, "positions_from_the_learned_potential_A": [[1.7, 0.98, 7.89], [3.41, 17.72, 9.3], [3.41, 1.97, 10.7], [1.71, 0.98, 13.61], [0.0, 0.0, 15.02], [-0.0, 1.97, 16.43], [1.71, 0.98, 19.34], [0.0, 0.0, 20.74], [-0.0, 1.97, 22.15], [1.7, 0.99, 25.02], [3.4, 0.04, 26.44], [0.03, 1.99, 27.88], [3.41, 3.93, 7.89], [1.7, 2.94, 9.3], [1.7, 4.92, 10.7], [3.41, 3.94, 13.61], [1.71, 2.96, 15.02], [1.71, 4.93, 16.43], [3.41, 3.94, 19.34], [1.71, 2.96, 20.74], [1.71, 4.93, 22.15], [0.0, 3.94, 25.02], [1.72, 2.94, 26.4], [1.69, 4.91, 27.88], [1.7, 6.89, 7.89], [3.41, 5.9, 9.3], [3.41, 7.88, 10.7], [1.71, 6.9, 13.61], [3.41, 5.91, 15.02], [-0.0, 7.88, 16.43], [1.71, 6.9, 19.34], [3.41, 5.91, 20.74], [-0.0, 7.88, 22.15], [1.7, 6.89, 25.06], [3.41, 5.88, 26.43], [3.39, 7.87, 27.88], [3.41, 9.84, 7.89], [1.7, 8.85, 9.3], [1.7, 10.83, 10.7], [3.41, 9.85, 13.61], [1.71, 8.87, 15.02], [1.71, 10.84, 16.43], [3.41, 9.85, 19.34], [1.71, 8.87, 20.74], [1.71, 10.84, 22.15], [3.4, 9.87, 25.08], [1.68, 8.86, 26.44], [1.72, 10.84, 27.9], [1.7, 12.8, 7.89], [3.41, 11.81, 9.3], [3.41, 13.79, 10.7], [1.71, 12.81, 13.61], [3.41, 11.82, 15.02], [-0.0, 13.79, 16.43], [1.71, 12.81, 19.34], [3.41, 11.82, 20.74], [-0.0, 13.79, 22.15], [1.71, 12.84, 25.08], [0.01, 11.86, 26.46], [3.4, 13.82, 27.91], [3.41, 15.75, 7.89], [1.7, 14.76, 9.3], [1.7, 16.74, 10.7], [-0.0, 15.76, 13.61], [1.71, 14.78, 15.02], [1.71, 16.75, 16.43], [-0.0, 15.76, 19.34], [1.71, 14.78, 20.74], [1.71, 16.75, 22.15], [3.4, 15.78, 25.06], [1.69, 14.84, 26.46], [1.68, 16.8, 27.9], [2.49, 5.69, 52.59], [0.78, 3.91, 52.56], [0.79, 7.46, 50.22], [2.49, 5.69, 50.24], [2.49, 5.69, 47.78], [0.78, 7.46, 47.78], [0.78, 3.92, 45.34], [2.49, 5.69, 45.34], [2.49, 5.69, 42.9], [0.78, 3.92, 42.9], [0.78, 7.46, 40.46], [2.49, 5.69, 40.46], [2.49, 5.69, 38.02], [0.78, 7.46, 38.02], [0.78, 7.46, 35.58], [2.49, 5.69, 35.58], [2.49, 5.68, 33.11], [0.78, 3.92, 33.13], [0.8, 7.47, 30.66], [2.52, 5.7, 30.84], [2.49, 2.14, 52.59], [0.78, 0.37, 52.56], [0.79, 3.92, 50.22], [2.49, 2.14, 50.24], [2.49, 2.14, 47.78], [0.78, 3.92, 47.78], [0.78, 0.37, 45.34], [2.49, 2.14, 45.34], [2.49, 2.14, 42.9], [0.78, 0.37, 42.9], [0.78, 3.92, 40.46], [2.49, 2.14, 40.46], [2.49, 2.14, 38.02], [0.78, 3.92, 38.02], [0.78, 3.92, 35.58], [2.49, 2.14, 35.58], [2.49, 2.14, 33.09], [0.78, 0.37, 33.13], [0.77, 3.92, 30.63], [2.43, 2.14, 30.83], [2.49, 16.33, 52.59], [0.78, 14.55, 52.56], [0.79, 0.37, 50.22], [2.49, 16.33, 50.24], [2.49, 16.33, 47.78], [0.78, 0.37, 47.78], [0.78, 14.56, 45.34], [2.49, 16.33, 45.34], [2.49, 16.33, 42.9], [0.78, 14.56, 42.9], [0.78, 0.37, 40.46], [2.49, 16.33, 40.46], [2.49, 16.33, 38.02], [0.78, 0.37, 38.02], [0.78, 0.37, 35.58], [2.49, 16.33, 35.58], [2.5, 16.33, 33.1], [0.79, 14.56, 33.15], [0.77, 0.36, 30.62], [2.54, 16.32, 30.84], [2.49, 12.78, 52.59], [0.78, 11.01, 52.56], [0.79, 14.56, 50.22], [2.49, 12.78, 50.24], [2.49, 12.78, 47.78], [0.78, 14.56, 47.78], [0.78, 11.01, 45.34], [2.49, 12.78, 45.34], [2.49, 12.78, 42.9], [0.78, 11.01, 42.9], [0.78, 14.56, 40.46], [2.49, 12.78, 40.46], [2.49, 12.78, 38.02], [0.78, 14.56, 38.02], [0.78, 14.56, 35.58], [2.49, 12.78, 35.58], [2.49, 12.78, 33.11], [0.78, 11.01, 33.16], [0.81, 14.54, 30.65], [2.46, 12.78, 30.85], [2.49, 9.23, 52.59], [0.78, 7.46, 52.56], [0.79, 11.01, 50.22], [2.49, 9.24, 50.24], [2.49, 9.24, 47.78], [0.78, 11.01, 47.78], [0.78, 7.46, 45.34], [2.49, 9.24, 45.34], [2.49, 9.24, 42.9], [0.78, 7.46, 42.9], [0.78, 11.01, 40.46], [2.49, 9.24, 40.46], [2.49, 9.24, 38.02], [0.78, 11.01, 38.02], [0.78, 11.01, 35.58], [2.49, 9.24, 35.58], [2.49, 9.24, 33.11], [0.79, 7.46, 33.16], [0.76, 11.01, 30.66], [2.48, 9.24, 30.85]], "relaxed_positions_A": [[1.7, 0.98, 7.89], [3.41, 17.72, 9.3], [3.41, 1.97, 10.7], [1.71, 0.98, 13.61], [0.0, 0.0, 15.02], [0.0, 1.97, 16.43], [1.71, 0.98, 19.34], [0.0, 0.0, 20.74], [0.0, 1.97, 22.15], [1.7, 0.98, 25.01], [3.4, 0.03, 26.42], [0.02, 1.99, 27.85], [3.41, 3.93, 7.89], [1.7, 2.94, 9.3], [1.7, 4.92, 10.7], [3.41, 3.94, 13.61], [1.71, 2.96, 15.02], [1.71, 4.93, 16.43], [3.41, 3.94, 19.34], [1.71, 2.96, 20.74], [1.71, 4.93, 22.15], [-0.0, 3.94, 25.01], [1.7, 2.94, 26.39], [1.69, 4.9, 27.87], [1.7, 6.89, 7.89], [3.41, 5.9, 9.3], [3.41, 7.88, 10.7], [1.71, 6.9, 13.61], [3.41, 5.91, 15.02], [0.0, 7.88, 16.43], [1.71, 6.9, 19.34], [3.41, 5.91, 20.74], [0.0, 7.88, 22.15], [1.7, 6.9, 25.06], [3.41, 5.88, 26.42], [3.4, 7.86, 27.89], [3.41, 9.84, 7.89], [1.7, 8.85, 9.3], [1.7, 10.83, 10.7], [3.41, 9.85, 13.61], [1.71, 8.87, 15.02], [1.71, 10.84, 16.43], [3.41, 9.85, 19.34], [1.71, 8.87, 20.74], [1.71, 10.84, 22.15], [3.4, 9.87, 25.09], [1.7, 8.87, 26.45], [1.71, 10.85, 27.91], [1.7, 12.8, 7.89], [3.41, 11.81, 9.3], [3.41, 13.79, 10.7], [1.71, 12.81, 13.61], [3.41, 11.82, 15.02], [0.0, 13.79, 16.43], [1.71, 12.81, 19.34], [3.41, 11.82, 20.74], [0.0, 13.79, 22.15], [1.7, 12.83, 25.09], [-0.0, 11.86, 26.47], [3.41, 13.84, 27.91], [3.41, 15.75, 7.89], [1.7, 14.76, 9.3], [1.7, 16.74, 10.7], [0.0, 15.76, 13.61], [1.71, 14.78, 15.02], [1.71, 16.75, 16.43], [0.0, 15.76, 19.34], [1.71, 14.78, 20.74], [1.71, 16.75, 22.15], [3.4, 15.77, 25.05], [1.7, 14.84, 26.46], [1.68, 16.8, 27.88], [2.49, 5.69, 52.59], [0.78, 3.91, 52.56], [0.79, 7.46, 50.22], [2.49, 5.69, 50.24], [2.49, 5.69, 47.78], [0.79, 7.46, 47.78], [0.79, 3.91, 45.34], [2.49, 5.69, 45.34], [2.49, 5.69, 42.9], [0.79, 3.91, 42.9], [0.79, 7.46, 40.46], [2.49, 5.69, 40.46], [2.49, 5.69, 38.02], [0.79, 7.46, 38.02], [0.79, 7.46, 35.57], [2.49, 5.69, 35.57], [2.5, 5.69, 33.13], [0.79, 3.91, 33.12], [0.79, 7.47, 30.7], [2.51, 5.7, 30.85], [2.49, 2.14, 52.59], [0.78, 0.36, 52.56], [0.79, 3.92, 50.22], [2.49, 2.14, 50.24], [2.49, 2.14, 47.78], [0.79, 3.91, 47.78], [0.79, 0.37, 45.34], [2.49, 2.14, 45.34], [2.49, 2.14, 42.9], [0.79, 0.37, 42.9], [0.79, 3.91, 40.46], [2.49, 2.14, 40.46], [2.49, 2.14, 38.02], [0.79, 3.91, 38.02], [0.79, 3.91, 35.57], [2.49, 2.14, 35.57], [2.49, 2.14, 33.12], [0.79, 0.37, 33.12], [0.79, 3.92, 30.67], [2.45, 2.14, 30.83], [2.49, 16.32, 52.59], [0.78, 14.55, 52.56], [0.79, 0.37, 50.22], [2.49, 16.32, 50.24], [2.49, 16.33, 47.78], [0.79, 0.37, 47.78], [0.79, 14.55, 45.34], [2.49, 16.33, 45.34], [2.49, 16.33, 42.9], [0.79, 14.55, 42.9], [0.79, 0.37, 40.46], [2.49, 16.33, 40.46], [2.49, 16.33, 38.02], [0.79, 0.37, 38.02], [0.79, 0.37, 35.57], [2.49, 16.33, 35.57], [2.49, 16.33, 33.13], [0.79, 14.55, 33.14], [0.78, 0.37, 30.66], [2.53, 16.31, 30.84], [2.49, 12.78, 52.59], [0.78, 11.0, 52.56], [0.79, 14.55, 50.22], [2.49, 12.78, 50.24], [2.49, 12.78, 47.78], [0.79, 14.55, 47.78], [0.79, 11.01, 45.34], [2.49, 12.78, 45.34], [2.49, 12.78, 42.9], [0.79, 11.01, 42.9], [0.79, 14.55, 40.46], [2.49, 12.78, 40.46], [2.49, 12.78, 38.02], [0.79, 14.55, 38.02], [0.79, 14.55, 35.57], [2.49, 12.78, 35.57], [2.49, 12.78, 33.14], [0.78, 11.01, 33.15], [0.8, 14.54, 30.69], [2.47, 12.77, 30.86], [2.49, 9.23, 52.59], [0.78, 7.46, 52.56], [0.79, 11.01, 50.22], [2.49, 9.23, 50.24], [2.49, 9.23, 47.78], [0.79, 11.01, 47.78], [0.79, 7.46, 45.34], [2.49, 9.23, 45.34], [2.49, 9.23, 42.9], [0.79, 7.46, 42.9], [0.79, 11.01, 40.46], [2.49, 9.23, 40.46], [2.49, 9.23, 38.02], [0.79, 11.01, 38.02], [0.79, 11.01, 35.57], [2.49, 9.23, 35.57], [2.49, 9.23, 33.14], [0.79, 7.46, 33.15], [0.77, 11.0, 30.7], [2.49, 9.24, 30.86]], "largest_force_eV_per_A": 0.018}, "notes_on_the_results": {"warnings": ["In r²SCAN's narrower gaps the two crystals' bands overlap, so charge that passes between them may make the offsets too small."]}, "run_times": ["structure search with the learned potential PET-MAD and D3 (172 atoms): 100 s on 16 vCPUs (Intel Xeon).", "r²SCAN+rVV10 potentials and edges of a bulk crystal in our DFT code, 2 runs (2 to 3 atoms): 4 to 9 s each on 16 vCPUs (AMD EPYC, Intel Xeon).", "HSE06 band edges of a bulk crystal in our DFT code, 2 runs (2 to 3 atoms): 5 to 12 s each on 16 vCPUs (AMD EPYC, Intel Xeon).", "r²SCAN+rVV10 relaxation of a slab in our DFT code, 3 runs (72 to 172 atoms): 79 to 940 s each on 16 vCPUs (AMD EPYC, Intel Xeon).", "r²SCAN+rVV10 single point of a slab in our DFT code, 3 runs (72 to 172 atoms): 31 to 405 s each on 16 vCPUs (Intel Xeon)."]}